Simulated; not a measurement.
{"formula": "Ba4SrTe5", "space_group": "R-3m", "property": "band gap", "method": {"name": "HSE06, without phonons or spin–orbit coupling, but for the values that name the coupling", "program": "dft", "known_error": "In our tests on 150 semiconductors to which it gave 1 to 4 eV, HSE06 missed the measured gap by 0.3 eV on average, and was up to about 1 eV too narrow in ionic ones."}, "notes": ["The change that spin–orbit coupling makes to the gap is from HSE06 made self-consistent with it.", "In our tests on 16 gaps under 4 eV, HSE06 with the coupling was 0.2 eV narrower than measured on average, and it can be 1 eV narrower in an ionic crystal.", "Coordinates of k are in the reciprocal axes of the conventional cell."], "caution": "The crystal's structure or ground state is in some doubt; see the notes after the results.", "values": {"band_gap_eV": 2.29, "gap_type": "indirect", "valence_top_at": "Γ", "conduction_bottom_at": "zone-boundary point k = (0, 0.5, 1)", "least_direct_gap_eV": 2.77, "least_direct_gap_at": "zone-boundary point k = (0, 0.5, 1)", "band_gap_with_spin_orbit_eV": 2.0, "least_direct_gap_with_spin_orbit_eV": 2.49}, "structure": {"cell": {"a": 4.91, "c": 60.21}, "sites": [["Ba", "6c", 0, 0, 0.2007], ["Ba", "6c", 0, 0, 0.398], ["Sr", "3a", 0, 0, 0], ["Te", "3b", 0, 0, 0.5], ["Te", "6c", 0, 0, 0.0987], ["Te", "6c", 0, 0, 0.3026]], "relaxed_in": "r²SCAN+rVV10", "starting_structure": "a guess, made by putting other elements into another crystal's structure, and relaxing or resizing it with learned potentials"}, "ground_state": {"method": "r²SCAN+rVV10", "program": "dft", "energy_above_hull_meV_per_atom": 5, "band_gap_eV": 1.9, "band_gap_with_spin_orbit_eV": 1.65, "magnetic_order": "none"}, "notes_on_the_results": {"notes": ["The remaining notes are on the crystal's structure and ground state.", "Learned potentials relaxed some other structures of this formula and put them higher, and DFT didn't calculate them, so one may still be lower."]}, "run_times": {"this_property": ["HSE06 single point with band energies (10 atoms, 25 k-points, bands at 3 k-points): 26 s on 16 vCPUs (AMD EPYC).", "HSE06 single point (10 atoms, 16 k-points): 17 s on 16 vCPUs (AMD EPYC).", "HSE06+SOC single point (10 atoms, 16 k-points): 61 s on 16 vCPUs (AMD EPYC).", "Together these used 28 vCPU-minutes."]}}